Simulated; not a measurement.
{"formula": "Ga4Sb2O9", "space_group": "Pbam", "property": "band gap", "method": {"name": "HSE06, without phonons or spin–orbit coupling, but for the values that name the coupling", "program": "dft", "known_error": "In our tests on crystals other than halides to which it gave 4 to 6 eV, HSE06 missed 14 measured band gaps by 0.4 eV on average, nearly always too narrow, and 28 edges of absorption by as much, either way."}, "notes": ["HSE06's band edges were sought on its k-mesh, at points where the ground state's bands lie at or near their edges, and where its own levels pointed to a narrower gap. So a place that symmetry doesn't fix is usually taken from those bands, and is only rough.", "The change that spin–orbit coupling makes to the gap is from HSE06 made self-consistent with it.", "Coordinates of k are in the reciprocal axes of the conventional cell."], "values": {"band_gap_eV": 4.05, "gap_type": "indirect", "valence_top_at": "near k = (0, 0.2, 0)", "conduction_bottom_at": "zone-boundary point k = (0, 0, 0.5)", "least_direct_gap_eV": 4.12, "least_direct_gap_at": "near k = (0, 0.12, 0.5)", "band_gap_with_spin_orbit_eV": 4.04, "least_direct_gap_with_spin_orbit_eV": 4.11}, "structure": {"cell": {"a": 8.041, "b": 8.121, "c": 5.875}, "sites": [["Ga", "4e", 0, 0, 0.2418], ["Ga", "4g", 0.1523, 0.3391, 0], ["Sb", "4h", 0.1855, 0.6727, 0.5], ["O", "2c", 0, 0.5, 0], ["O", "4g", 0.1274, 0.9013, 0], ["O", "4h", 0.1431, 0.9221, 0.5], ["O", "8i", 0.1406, 0.2033, 0.2588]], "relaxed_in": "r²SCAN", "starting_structure": "a guess, made by putting other elements into another crystal's structure, and relaxing or resizing it with learned potentials"}, "ground_state": {"method": "r²SCAN", "program": "dft", "energy_above_hull_meV_per_atom": 0, "band_gap_eV": 3.28, "band_gap_with_spin_orbit_eV": 3.27, "magnetic_order": "none"}, "run_times": {"this_property": ["HSE06 single point with band energies, 2 runs (30 atoms, bands at 3 k-points): 21 s (12 k-points) and 26 s (16 k-points) on 16 vCPUs (AMD EPYC).", "HSE06+SOC single point with band energies (30 atoms, 12 k-points, bands at 3 k-points): 88 s on 32 vCPUs (AMD EPYC).", "Together these used 59 vCPU-minutes."]}}